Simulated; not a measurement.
{"material": "R-3m B(10-11) on R3m MoS₂(0001)", "family": "junctions of semiconductors and insulators", "design": {"substrate": "MoS2 R3m", "film": "B", "fit": 1}, "method": "One abrupt interface between two stoichiometric slabs in vacuum, at 0 K, with the film strained to the substrate. Indices are on the axes of each space group's standard setting. Each crystal was relaxed beforehand in r²SCAN+rVV10 in VASP. The learned potential PET-MAD ranked its faces and endings, and with D3 chose the arrangement, and but for magnetic metals and some other magnets set the film's thinning and inner displacements and each slab's far face, which DFT holds as they are. r²SCAN+rVV10 in our DFT code (PAW, 480 eV, dipole correction) relaxed up to 6 Å on each side of the interface, and the same atoms of each slab alone, for up to three pairs of endings. The values are those of the pair with the highest work of separation less the cost of its two cuts, which is the potential's less what the bare slabs gain in DFT. Band edges are those of the unstrained bulk crystals in HSE06, plus any spin–orbit shift from r²SCAN in VASP, lined up by the atoms' potentials in each slab's middle, and followed to the interface along any field there.", "check_against_measurements": {"summary": "The valence offsets were compared with published measurements on 103 pairs, whatever face was measured, and the conduction offsets on 40, many of them derived from measured gaps. They were 0.91 and 0.93 eV off (root mean square). Half of the valence offsets were within 0.38 eV, but 19 missed by over 1 eV, and the worst by 3.9 eV. Sorted afterwards, those with a face that is said to be made neutral by a partly filled plane, or with a warning of a field, did no better than predicting no change, and those with a gap of over 6 eV were about 1.2 eV off. The work and the dipole are unchecked. About a fifth of the library was added after this comparison: most of its magnets, ordered alloys and semimetals, every crystal of over 24 atoms, and those with Pr, Nd or a noble gas.", "properties": {"valence offset": {"bar": "missed, with a mean error in a change of 0.92 eV, against a bar of 0.35 and 1.76 for predicting no change", "least_change_taken_as_resolved": "0.95 eV"}, "conduction offset": {"bar": "missed, with a mean error in a change of 0.70 eV, against a bar of 0.35 and 1.42 for predicting no change", "least_change_taken_as_resolved": "0.95 eV"}}}, "known_limit": "Our DFT code often warns that a k-mesh, which is shifted off Γ, lacks the crystal's symmetry. For 107 bulk crystals with that warning, the HSE06 gaps were within 0.1 eV of VASP's. Its effect on the slabs is untested.", "warnings": ["Nothing tests how far the two crystals would react in time, or whether this interface could be grown. Other faces, endings or oxygen contents can give very different values."], "caution": "Some of these results are doubtful; see the notes after them.", "substrate": {"formula": "MoS2", "space_group": "R3m", "lattice_lengths_A": [3.178, 3.178, 18.608], "face": "(0001)", "cells_in_the_ending": 1, "outer_planes_before_relaxing": "S, Mo at 1.6 Å", "on_the_relaxed_bare_face": "each element's outermost atom lies at a depth of 0.0 Å for S and 1.6 Å for Mo", "hse06_gap_eV": 1.41, "r2scan_rvv10_gap_without_spin_orbit_coupling_eV": 1.02, "spin_orbit_coupling_included": true, "bare_ionisation_energy_eV": 5.74, "bare_electron_affinity_eV": 4.33}, "film": {"formula": "B", "space_group": "R-3m", "lattice_lengths_A": [4.896, 4.896, 12.508], "face": "(10-11)", "cells_in_the_ending": 1, "outer_planes_before_relaxing": "B₂, B₂ at 0.6 Å, B₄ at 1.5 Å, B₂ at 2.4 Å", "note": "The lattice lengths are the unstrained crystal's, and the bare levels the strained film's.", "hse06_gap_eV": 2.05, "r2scan_rvv10_gap_without_spin_orbit_coupling_eV": 1.59, "spin_orbit_coupling_included": false, "bare_ionisation_energy_eV": 5.15, "bare_electron_affinity_eV": 3.1}, "fit": "3 cells of B(10-11) on 7 of MoS₂(0001), with [2-31-1] along [41-50], in 61.2 Å² and 228 atoms; the film is strained by −0.9% and −4.5% in the plane and +0.5% along its normal", "values": {"valence_offset_eV": 0.57, "conduction_offset_eV": 1.21, "work_of_separation_J_per_m2": 1.16, "shortest_distance_across_A": 1.93, "interface_dipole_eV": -0.02, "alignment": "staggered (type II), with the lower conduction edge in MoS₂ and the higher valence edge in B"}, "standard_errors": {}, "definitions": {"valence_offset_eV": "The film's valence edge less the substrate's.", "conduction_offset_eV": "The film's conduction edge less the substrate's.", "work_of_separation_J_per_m2": "The energy to part the interface into two relaxed slabs, with the film still strained.", "shortest_distance_across_A": "The shortest distance between an atom of the substrate and one of the film.", "interface_dipole_eV": "How far joining raises the film's levels against the substrate's, from where a common vacuum level puts them."}, "search": ["the learned potential PET-MAD, with D3's dispersion, relaxed 32 placings, and has a work of separation of 1.23 J/m² for this one", "MoS₂ ends, before relaxing and in one cell of its face, in S, Mo at 1.6 Å", "B ends, before relaxing and in one cell of its face, in B₂, B₂ at 0.6 Å, B₄ at 1.5 Å, B₂ at 2.4 Å"], "other_endings": [], "bonding": "shortest distance across 1.93 Å (B–S, the film's atom first); contacts within 1.17 times their covalent radii and 0.7 Å of both atoms' shortest: B–S 9.8 per nm² at 1.93–2.14 Å", "structure": {"cell_A": [[-1.589, 8.256, 0.0], [-6.355, -5.504, 0.0], [0.0, 0.0, 51.84]], "symbols": "S Mo S S Mo S S Mo S S Mo S S Mo S S Mo S S Mo S S Mo S S Mo S S Mo S S Mo S S Mo S S Mo S S Mo S S Mo S S Mo S S Mo S S Mo S S Mo S S Mo S S Mo S S Mo S S Mo S S Mo S S Mo S S Mo S S Mo S S Mo S B B B B B B B B B B B B B B B B B B B B B B B B B B B B B B B B B B B B B B B B B B B B B B B B B B B B B B B B B B B B B B B B B B B B B B B B B B B B B B B B B B B B B B B B B B B B B B B B B B B B B B B B B B B B B B B B B B B B B B B B B B B B B B B B B B B B B B B B B B B B B B B B", "substrate_atoms": 84, "positions_from_the_learned_potential_A": [[-3.18, -1.83, 6.8], [-3.18, 0.01, 8.35], [-3.18, -1.82, 9.91], [-4.77, -2.75, 12.94], [-4.77, -0.92, 14.5], [-4.77, -2.75, 16.05], [-4.77, -0.92, 19.15], [-3.18, -1.83, 20.7], [-4.77, -0.92, 22.25], [-3.23, -1.8, 25.32], [-3.18, -0.0, 26.91], [-3.03, -1.68, 28.59], [-4.77, 0.93, 6.8], [-4.77, 2.76, 8.35], [-4.77, 0.93, 9.91], [-6.36, 0.0, 12.94], [-6.36, 1.83, 14.5], [-6.36, 0.0, 16.05], [-6.36, 1.83, 19.15], [-4.77, 0.92, 20.7], [-6.36, 1.83, 22.25], [-4.74, 0.89, 25.29], [-4.74, 2.7, 26.86], [-4.89, 0.7, 28.54], [-1.59, 0.93, 6.8], [-1.59, 2.76, 8.35], [-1.59, 0.93, 9.91], [-3.18, 0.0, 12.94], [-3.18, 1.83, 14.5], [-3.18, 0.0, 16.05], [-3.18, 1.83, 19.15], [-1.59, 0.92, 20.7], [-3.18, 1.83, 22.25], [-1.6, 0.89, 25.26], [-1.72, 2.75, 26.79], [-1.41, 0.91, 28.27], [-3.18, 3.68, 6.8], [-3.18, 5.51, 8.35], [-3.18, 3.68, 9.91], [-4.77, 2.75, 12.94], [-4.77, 4.59, 14.5], [-4.77, 2.75, 16.05], [-4.77, 4.59, 19.15], [-3.18, 3.67, 20.7], [-4.77, 4.59, 22.25], [-3.24, 3.69, 25.24], [-3.22, 5.56, 26.81], [-3.27, 3.81, 28.4], [-6.36, 3.68, 6.8], [-4.77, -2.74, 8.35], [-6.36, 3.68, 9.91], [-0.0, 0.0, 12.94], [-6.36, -3.67, 14.5], [-7.94, 2.75, 16.05], [-6.36, -3.67, 19.15], [-6.36, 3.67, 20.7], [-6.36, -3.67, 22.25], [-6.27, 3.71, 25.3], [-4.68, -2.77, 26.95], [-6.3, 3.5, 28.44], [-6.36, -1.83, 6.8], [-6.36, 0.01, 8.35], [-6.36, -1.82, 9.91], [-1.59, 2.75, 12.94], [-1.59, 4.59, 14.5], [-1.59, 2.75, 16.05], [-1.59, 4.59, 19.15], [-6.36, -1.83, 20.7], [-1.59, 4.59, 22.25], [-6.33, -1.94, 25.32], [-6.36, -0.04, 26.77], [-6.54, -1.88, 28.31], [-1.59, 6.43, 6.8], [-0.0, 0.01, 8.35], [-1.59, 6.43, 9.91], [-3.18, 5.5, 12.94], [-1.59, -0.92, 14.5], [-3.18, 5.5, 16.05], [-1.59, -0.92, 19.15], [-1.59, 6.42, 20.7], [-1.59, -0.92, 22.25], [-1.58, 6.39, 25.17], [-7.86, 2.7, 26.74], [-1.56, 6.4, 28.23], [-6.6, -1.16, 45.04], [-5.39, -0.12, 44.95], [-4.98, -1.8, 44.57], [-3.83, -3.14, 44.57], [-6.49, -2.21, 43.71], [-1.27, 4.6, 43.72], [-3.94, 5.49, 43.61], [-4.4, -0.39, 43.61], [-3.8, -3.25, 42.76], [-5.1, -1.76, 42.76], [-6.73, -1.27, 42.28], [-5.4, -0.12, 42.18], [-4.11, -2.2, 41.14], [-2.77, -1.04, 41.03], [-4.11, 5.52, 40.56], [-4.4, -0.56, 40.56], [-3.98, -3.22, 39.71], [-5.1, -1.94, 39.71], [-1.42, 4.46, 39.61], [-6.66, -2.32, 39.61], [-4.47, -0.6, 38.77], [-4.18, 5.48, 38.77], [-4.2, -2.28, 38.28], [-2.87, -1.13, 38.17], [-4.73, 0.48, 37.12], [-4.98, -2.96, 37.01], [-1.54, 4.54, 36.52], [-6.6, -2.47, 36.52], [-4.59, -0.53, 35.68], [-4.11, 5.34, 35.68], [-5.21, -2.02, 35.58], [-4.09, -3.31, 35.58], [-6.66, -2.5, 34.74], [-1.6, 4.5, 34.73], [-4.83, 0.39, 34.28], [-5.07, -3.03, 34.16], [-6.96, -1.47, 33.08], [-5.65, -0.3, 33.05], [-5.37, -1.97, 32.55], [-7.26, 0.17, 32.53], [-6.78, -2.47, 31.58], [-1.56, 4.3, 31.58], [-4.2, 5.19, 31.59], [-4.72, -0.62, 31.67], [-7.33, 0.25, 30.77], [-5.25, -2.02, 30.8], [-6.79, -1.41, 30.15], [-5.59, -0.22, 30.23], [-1.83, -0.24, 45.04], [-0.63, 0.8, 44.95], [-1.81, 7.37, 44.57], [-7.0, 0.53, 44.57], [-1.73, -1.29, 43.71], [-2.86, 0.02, 43.72], [-5.53, 0.91, 43.61], [-5.99, -4.98, 43.61], [-6.98, 0.42, 42.76], [-1.92, 7.41, 42.76], [-1.96, -0.35, 42.28], [-0.64, 0.8, 42.18], [-7.28, 1.46, 41.14], [-5.94, 2.63, 41.03], [-5.7, 0.93, 40.56], [-5.99, -5.15, 40.56], [-7.16, 0.45, 39.71], [-1.92, 7.24, 39.71], [-3.01, -0.12, 39.61], [-1.9, -1.4, 39.61], [-6.06, -5.19, 38.77], [-5.76, 0.9, 38.77], [-7.38, 1.39, 38.28], [-6.04, 2.54, 38.17], [-6.32, -4.11, 37.12], [-1.8, 6.21, 37.01], [-3.13, -0.05, 36.52], [-1.83, -1.55, 36.52], [-6.18, -5.12, 35.68], [-5.7, 0.75, 35.68], [-2.03, 7.15, 35.58], [-7.27, 0.36, 35.58], [-1.9, -1.59, 34.74], [-3.19, -0.09, 34.73], [-6.41, -4.19, 34.25], [-1.9, 6.13, 34.15], [-2.16, -0.53, 33.14], [-0.84, 0.65, 32.97], [-2.19, 7.22, 32.53], [-2.48, 1.1, 32.54], [-2.04, -1.57, 31.72], [-3.17, -0.3, 31.74], [-5.86, 0.66, 31.65], [-6.35, -5.22, 31.51], [-2.69, 1.08, 30.8], [-2.19, 7.06, 30.78], [-2.31, -0.73, 30.28], [-1.15, 0.51, 30.11], [-5.01, 3.43, 45.04], [-3.81, 4.47, 44.95], [-3.4, 2.78, 44.57], [-2.24, 1.45, 44.57], [-4.9, 2.38, 43.71], [-6.03, 3.68, 43.72], [-0.76, 1.82, 43.61], [-2.82, 4.19, 43.61], [-2.22, 1.33, 42.76], [-3.51, 2.83, 42.76], [-5.14, 3.32, 42.28], [-3.81, 4.47, 42.18], [-2.52, 2.38, 41.14], [-1.18, 3.54, 41.03], [-0.93, 1.85, 40.56], [-2.82, 4.02, 40.56], [-2.39, 1.37, 39.71], [-3.51, 2.65, 39.71], [-6.19, 3.55, 39.61], [-5.07, 2.26, 39.61], [-2.88, 3.98, 38.77], [-1.0, 1.81, 38.77], [-2.62, 2.3, 38.28], [-1.28, 3.45, 38.17], [-3.14, 5.06, 37.12], [-3.39, 1.63, 37.01], [-6.31, 3.62, 36.52], [-5.01, 2.12, 36.52], [-3.0, 4.06, 35.68], [-0.94, 1.67, 35.68], [-3.62, 2.56, 35.58], [-2.5, 1.28, 35.58], [-5.07, 2.08, 34.74], [-6.37, 3.58, 34.73], [-3.23, 4.98, 34.26], [-3.5, 1.54, 34.14], [-5.39, 3.16, 33.12], [-4.01, 4.27, 33.01], [-3.82, 2.6, 32.55], [-4.04, -3.47, 32.55], [-5.3, 2.16, 31.68], [-6.38, 3.47, 31.65], [-1.14, 1.56, 31.51], [-3.12, 3.87, 31.58], [-4.13, -3.38, 30.8], [-3.83, 2.44, 30.79], [-5.48, 3.21, 30.24], [-4.05, 4.1, 30.16]], "relaxed_positions_A": [[-3.18, -1.83, 6.8], [-3.18, 0.01, 8.35], [-3.18, -1.82, 9.91], [-4.77, -2.75, 12.94], [-4.77, -0.92, 14.5], [-4.77, -2.75, 16.05], [-4.77, -0.92, 19.15], [-3.18, -1.83, 20.7], [-4.77, -0.92, 22.25], [-3.24, -1.71, 25.42], [-3.17, 0.1, 26.99], [-3.05, -1.63, 28.63], [-4.77, 0.93, 6.8], [-4.77, 2.76, 8.35], [-4.77, 0.93, 9.91], [-6.36, 0.0, 12.94], [-6.36, 1.83, 14.5], [-6.36, 0.0, 16.05], [-6.36, 1.83, 19.15], [-4.77, 0.92, 20.7], [-6.36, 1.83, 22.25], [-4.73, 0.96, 25.36], [-4.69, 2.84, 26.8], [-4.93, 0.71, 28.74], [-1.59, 0.93, 6.8], [-1.59, 2.76, 8.35], [-1.59, 0.93, 9.91], [-3.18, 0.0, 12.94], [-3.18, 1.83, 14.5], [-3.18, 0.0, 16.05], [-3.18, 1.83, 19.15], [-1.59, 0.92, 20.7], [-3.18, 1.83, 22.25], [-1.62, 0.96, 25.32], [-1.8, 2.81, 26.82], [-1.38, 0.97, 28.4], [-3.18, 3.68, 6.8], [-3.18, 5.51, 8.35], [-3.18, 3.68, 9.91], [-4.77, 2.75, 12.94], [-4.77, 4.59, 14.5], [-4.77, 2.75, 16.05], [-4.77, 4.59, 19.15], [-3.18, 3.67, 20.7], [-4.77, 4.59, 22.25], [-3.22, 3.82, 25.22], [-3.19, 5.61, 26.86], [-3.29, 3.87, 28.5], [-6.36, 3.68, 6.8], [-4.77, -2.74, 8.35], [-6.36, 3.68, 9.91], [0.0, 0.0, 12.94], [-6.36, -3.67, 14.5], [-7.94, 2.75, 16.05], [-6.36, -3.67, 19.15], [-6.36, 3.67, 20.7], [-6.36, -3.67, 22.25], [-6.29, 3.78, 25.31], [-4.72, -2.73, 26.99], [-6.27, 3.54, 28.43], [-6.36, -1.83, 6.8], [-6.36, 0.01, 8.35], [-6.36, -1.82, 9.91], [-1.59, 2.75, 12.94], [-1.59, 4.59, 14.5], [-1.59, 2.75, 16.05], [-1.59, 4.59, 19.15], [-6.36, -1.83, 20.7], [-1.59, 4.59, 22.25], [-6.36, -1.88, 25.39], [-6.36, 0.02, 26.85], [-6.59, -1.84, 28.35], [-1.59, 6.43, 6.8], [-0.0, 0.01, 8.35], [-1.59, 6.43, 9.91], [-3.18, 5.5, 12.94], [-1.59, -0.92, 14.5], [-3.18, 5.5, 16.05], [-1.59, -0.92, 19.15], [-1.59, 6.42, 20.7], [-1.59, -0.92, 22.25], [-1.57, 6.45, 25.23], [-7.86, 2.78, 26.78], [-1.56, 6.49, 28.26], [-6.6, -1.21, 45.19], [-5.39, -0.18, 45.09], [-4.98, -1.86, 44.72], [-3.83, -3.19, 44.72], [-6.49, -2.26, 43.86], [-1.27, 4.55, 43.86], [-3.94, 5.44, 43.76], [-4.4, -0.45, 43.76], [-3.8, -3.31, 42.91], [-5.1, -1.81, 42.91], [-6.73, -1.32, 42.43], [-5.4, -0.18, 42.33], [-4.11, -2.26, 41.29], [-2.77, -1.1, 41.18], [-4.11, 5.46, 40.7], [-4.4, -0.62, 40.71], [-3.98, -3.27, 39.86], [-5.1, -1.99, 39.86], [-1.42, 4.41, 39.76], [-6.66, -2.38, 39.76], [-4.47, -0.66, 38.92], [-4.18, 5.43, 38.92], [-4.2, -2.34, 38.43], [-2.87, -1.19, 38.32], [-4.73, 0.42, 37.27], [-4.98, -3.02, 37.16], [-1.54, 4.48, 36.67], [-6.6, -2.52, 36.67], [-4.59, -0.59, 35.83], [-4.11, 5.28, 35.83], [-5.21, -2.08, 35.73], [-4.09, -3.36, 35.73], [-6.66, -2.56, 34.88], [-1.6, 4.44, 34.88], [-4.83, 0.34, 34.4], [-5.08, -3.09, 34.28], [-6.95, -1.52, 33.19], [-5.64, -0.35, 33.16], [-5.38, -2.03, 32.65], [-7.26, 0.11, 32.64], [-6.78, -2.51, 31.68], [-1.55, 4.27, 31.68], [-4.21, 5.15, 31.71], [-4.71, -0.68, 31.77], [-7.31, 0.21, 30.86], [-5.25, -2.08, 30.89], [-6.8, -1.46, 30.27], [-5.58, -0.29, 30.33], [-1.83, -0.3, 45.19], [-0.63, 0.74, 45.09], [-1.81, 7.31, 44.72], [-7.0, 0.48, 44.72], [-1.73, -1.35, 43.86], [-2.86, -0.04, 43.86], [-5.53, 0.85, 43.76], [-5.99, -5.04, 43.76], [-6.98, 0.36, 42.91], [-1.92, 7.36, 42.91], [-1.96, -0.41, 42.43], [-0.64, 0.74, 42.33], [-7.28, 1.41, 41.29], [-5.94, 2.57, 41.18], [-5.7, 0.88, 40.7], [-5.99, -5.21, 40.71], [-7.16, 0.4, 39.86], [-1.92, 7.18, 39.86], [-3.01, -0.18, 39.76], [-1.9, -1.46, 39.76], [-6.06, -5.25, 38.92], [-5.76, 0.84, 38.92], [-7.38, 1.33, 38.43], [-6.04, 2.48, 38.32], [-6.32, -4.16, 37.27], [-1.8, 6.16, 37.16], [-3.13, -0.11, 36.67], [-1.83, -1.6, 36.67], [-6.18, -5.17, 35.83], [-5.7, 0.69, 35.83], [-2.03, 7.09, 35.73], [-7.27, 0.31, 35.73], [-1.9, -1.64, 34.88], [-3.19, -0.14, 34.88], [-6.4, -4.24, 34.38], [-1.91, 6.07, 34.28], [-2.16, -0.58, 33.25], [-0.84, 0.59, 33.1], [-2.18, 7.16, 32.64], [-2.48, 1.04, 32.66], [-2.02, -1.62, 31.81], [-3.16, -0.34, 31.84], [-5.85, 0.61, 31.76], [-6.33, -5.28, 31.63], [-2.65, 1.05, 30.9], [-2.17, 7.02, 30.87], [-2.28, -0.73, 30.4], [-1.11, 0.48, 30.24], [-5.01, 3.37, 45.19], [-3.81, 4.41, 45.09], [-3.4, 2.73, 44.72], [-2.24, 1.39, 44.72], [-4.9, 2.32, 43.86], [-6.03, 3.63, 43.86], [-0.76, 1.77, 43.76], [-2.82, 4.14, 43.76], [-2.22, 1.28, 42.91], [-3.51, 2.77, 42.91], [-5.14, 3.26, 42.43], [-3.81, 4.41, 42.33], [-2.52, 2.33, 41.29], [-1.18, 3.49, 41.18], [-0.93, 1.79, 40.7], [-2.82, 3.97, 40.71], [-2.39, 1.31, 39.86], [-3.51, 2.59, 39.86], [-6.19, 3.49, 39.76], [-5.07, 2.21, 39.76], [-2.88, 3.93, 38.92], [-1.0, 1.76, 38.92], [-2.62, 2.25, 38.43], [-1.28, 3.4, 38.32], [-3.14, 5.01, 37.27], [-3.39, 1.57, 37.16], [-6.31, 3.56, 36.67], [-5.01, 2.06, 36.67], [-3.0, 4.0, 35.83], [-0.94, 1.61, 35.83], [-3.62, 2.51, 35.73], [-2.5, 1.22, 35.73], [-5.07, 2.03, 34.88], [-6.37, 3.52, 34.88], [-3.23, 4.92, 34.39], [-3.5, 1.48, 34.28], [-5.37, 3.1, 33.23], [-4.01, 4.23, 33.13], [-3.81, 2.55, 32.66], [-4.05, -3.52, 32.66], [-5.27, 2.1, 31.78], [-6.36, 3.42, 31.75], [-1.12, 1.52, 31.64], [-3.11, 3.83, 31.7], [-4.12, -3.44, 30.89], [-3.79, 2.41, 30.89], [-5.44, 3.15, 30.37], [-4.05, 4.08, 30.29]], "largest_force_eV_per_A": 0.07}, "notes_on_the_results": {"warnings": ["Alone, the slab of B has states deep in its gap, as a face that isn't fully reconstructed does. Its bare levels, the dipole and the work may therefore be far from a real surface's, and so may the line-up where the crystals hardly bond.", "The joined cell has next to no gap in r²SCAN, so the offsets depend on how the states there are filled."]}, "run_times": ["structure search with the learned potential PET-MAD and D3 (228 atoms): 462 s on 16 vCPUs (AMD EPYC).", "r²SCAN+rVV10 potentials and edges of a bulk crystal in our DFT code, 2 runs (3 to 12 atoms): 4 to 9 s each on 16 vCPUs (AMD EPYC).", "HSE06 band edges of a bulk crystal in our DFT code, 2 runs (3 to 12 atoms): 7 to 17 s each on 16 vCPUs (AMD EPYC, Intel Xeon).", "r²SCAN+rVV10 relaxation of a slab in our DFT code, 3 runs (84 to 228 atoms): 31 to 806 s each on 16 vCPUs (Intel Xeon).", "r²SCAN+rVV10 single point of a slab in our DFT code, 3 runs (84 to 228 atoms): 73 to 466 s each on 16 vCPUs (Intel Xeon)."]}